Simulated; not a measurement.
{"formula": "Mg4Pt3Au", "space_group": "P4/mmm", "property": "Bader charges", "method": {"name": "r²SCAN, with Bader's analysis of the density", "program": "our DFT code", "known_error": "In our tests on over 100 crystals, our DFT code's and VASP's mean charges of an element differed by 0.01 e in the median, and by about 0.3 e at most, in perchlorates, where our DFT code's match a calculation with all the electrons."}, "notes": ["Sites are numbered by element in the order of the structure's list, and are given only where an element's atoms differ by 0.05 e or more.", "A Bader charge is not an oxidation state: in a salt it's usually smaller, and in an alloy it also counts how the atoms share the space.", "Our own script averages the atoms' charges, and gives any maximum of the density on a bond between two like atoms of a non-metal or metalloid to those atoms.", "Electrons between the atoms, as in an electride, count as an atom's unless the density has a maximum there.", "The values leave out spin–orbit coupling."], "structure": {"cell": {"a": 3.018, "c": 14.001}, "sites": [["Mg", "2g", 0, 0, 0.1217], ["Mg", "2g", 0, 0, 0.3648], ["Pt", "1c", 0.5, 0.5, 0], ["Pt", "2h", 0.5, 0.5, 0.2449], ["Au", "1d", 0.5, 0.5, 0.5]], "relaxed_in": "r²SCAN", "starting_structure": "a guess, made by putting other elements into another crystal's structure, and relaxing or resizing it with learned potentials"}, "values": {"mean_charges_e": {"Mg": 1.62, "Pt": -1.7, "Au": -1.38}, "charges_of_unlike_sites_e": {"Pt1": -1.65, "Pt2": -1.73}, "mean_basin_volumes_Å3": {"Mg": 5.2, "Pt": 26.5, "Au": 27.1}}, "ground_state": {"method": "r²SCAN", "program": "our DFT code", "energy_above_hull_meV_per_atom": 7, "magnetic_order": "none"}, "run_times": {"this_property": ["Our DFT code, r²SCAN single point with Bader charges (8 atoms, 676 k-points): 11 s on 4 vCPUs (AMD EPYC)."]}}